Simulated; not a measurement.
{"series": "Single impacts of He at 25 eV on Si(100)-(2×1), with one Cl on each dimer atom, along the normal", "what_changes": "the aim", "about": "These values are gathered from the members' own records, and the series may have further members that aren't given here. A pair of members is compared in the methods that have both. The methods disagree on it if two put it in opposite orders, each by more than any stated margin, and it's otherwise too close to tell if one is within that margin. Signs are counted likewise. A percentage is null where the mean size is within the margin. Agreement between methods doesn't show that they're right.", "quantities": [{"quantity": "the share of its energy that the projectile takes away, in %", "methods_and_checks": ["Each value is from one trajectory of a neutral atom into a slab at rest, by Born–Oppenheimer dynamics in VASP in the functional that is named. It hasn't been checked against measurements. The periodic cells are small, which can change what leaves and the damage. Such cells were tested against much larger ones with Ar, on a learned potential. Where either cell lost an atom off its top, both lost as many in about 70%. The counts of broken bonds differed by 28% of their mean. Bonds are judged by distance."], "members": [{"member": "a point 0.1 Å from the highest Si atom", "note": "In r²SCAN: The He is reflected, and keeps 9.60 eV (38.4% of its energy). Nothing else leaves within 541 fs. Once relaxed, atoms of the slab that have moved by over 1 Å: 1 Si and 1 Cl (the deepest began level with the host's top). The furthest move is 2.92 Å. Bonds between its remaining atoms that are broken: 2 Si–Si. New ones: none.", "r²SCAN": 38.4}, {"member": "point 1 of an evenly scattered sequence", "note": "In r²SCAN: The He is reflected, and keeps 15.20 eV (60.8% of its energy). Nothing else leaves within 528 fs. No bond is left broken or new. Its own record lists a doubt.", "r²SCAN": 60.8}]}, {"quantity": "the projectile's greatest depth beneath the host's highest atom, in Å", "methods_and_checks": ["Each value is from one trajectory of a neutral atom into a slab at rest, by Born–Oppenheimer dynamics in VASP in the functional that is named. It hasn't been checked against measurements."], "members": [{"member": "a point 0.1 Å from the highest Si atom", "r²SCAN": 0.15}, {"member": "point 1 of an evenly scattered sequence", "note": "Its own record lists a doubt.", "r²SCAN": 1.7}]}, {"quantity": "the greatest kinetic energy of any of the slab's atoms, in eV", "methods_and_checks": ["Each value is from one trajectory of a neutral atom into a slab at rest, by Born–Oppenheimer dynamics in VASP in the functional that is named. It hasn't been checked against measurements."], "members": [{"member": "a point 0.1 Å from the highest Si atom", "r²SCAN": 5.63}, {"member": "point 1 of an evenly scattered sequence", "note": "Its own record lists a doubt.", "r²SCAN": 8.54}]}, {"quantity": "the potential energy at the step with the greatest force on the projectile, in eV", "methods_and_checks": ["Single points in VASP on structures from one r²SCAN trajectory for each member, counted from the slab at rest and the projectile far away. All the methods share those structures, and what an impact leaves is partly chance, so their agreement doesn't make a jump between members a trend. No such energy has been checked against a measurement."], "members": [{"member": "a point 0.1 Å from the highest Si atom", "r²SCAN": 17.25, "r²SCAN+rVV10": 17.2, "PBEsol": 16.91, "RPBE": 17.62}, {"member": "point 1 of an evenly scattered sequence", "note": "Its own record lists a doubt.", "r²SCAN": 22.03, "r²SCAN+rVV10": 22.0, "PBEsol": 21.92, "RPBE": 22.59}], "agreement": {"margin": 0.2, "all methods": {"on_each_member's_sign": {"agree": 2, "disagree": 0}, "on_each_pair's_order": {"agree": 1, "disagree": 0}}, "r²SCAN+rVV10 against r²SCAN": {"on_each_member's_sign": {"agree": 2, "disagree": 0}, "on_each_pair's_order": {"agree": 1, "disagree": 0}, "mean_difference": -0.04, "mean_absolute_difference_as_percent_of_the_mean_size": 0.2, "mean_absolute_difference_in_changes_between_members_as_percent_of_their_mean_size": 0.4}, "PBEsol against r²SCAN": {"on_each_member's_sign": {"agree": 2, "disagree": 0}, "on_each_pair's_order": {"agree": 1, "disagree": 0}, "mean_difference": -0.225, "mean_absolute_difference_as_percent_of_the_mean_size": 1.1, "mean_absolute_difference_in_changes_between_members_as_percent_of_their_mean_size": 4.8}, "RPBE against r²SCAN": {"on_each_member's_sign": {"agree": 2, "disagree": 0}, "on_each_pair's_order": {"agree": 1, "disagree": 0}, "mean_difference": 0.465, "mean_absolute_difference_as_percent_of_the_mean_size": 2.4, "mean_absolute_difference_in_changes_between_members_as_percent_of_their_mean_size": 4.0}}}]}